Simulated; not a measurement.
{"series": "Adsorption of the compounds MMe3 on 4H-SiC(0001), with one H on each top Si atom", "what_changes": "the central atom M", "about": "These values are gathered from the members' own records, and the series may have further members that aren't given here. A pair of members is compared in the methods that have both. The methods disagree on it if two put it in opposite orders, each by more than any stated margin, and it's otherwise too close to tell if one is within that margin. Signs are counted likewise. A percentage is null where the mean size is within the margin. Agreement between methods doesn't show that they're right.", "quantities": [{"quantity": "adsorption energy, in eV", "methods_and_checks": ["Plane-wave PAW DFT, with one adsorbate in a periodic slab's cell. A learned potential proposed the poses, r²SCAN+rVV10 relaxed the best, and the other functionals took its lowest structure, which they relaxed again on metals and left as it was elsewhere, so another form may be lower in them. Each value is for the lowest structure found in which the adsorbate stays whole, counted from the clean slab and the free adsorbate, and is negative for binding. A member that reacted in every start, or in effect in its lowest structure, is missing. Reactions weren't searched for and no barrier was calculated, so a member with no remark on a lower product may be only metastable too. Members can also differ in their cell, as each one's coverage shows, and unlike surfaces in their slab's thickness and in how fully they're ended."], "members": [{"member": "AlMe3", "note": "1.0 per nm²; no bond to the surface; counted from the monomer, though its vapour can be largely dimers; its class is unchecked against measurements", "r²SCAN+rVV10": -0.37, "rev-vdW-DF2": -0.36, "RPBE-D3": -0.39, "HSE06-D3": -0.52, "ωB97M-V": -0.45}, {"member": "GaMe3", "note": "1.0 per nm²; no bond to the surface; its class is unchecked against measurements", "r²SCAN+rVV10": -0.35, "rev-vdW-DF2": -0.33, "RPBE-D3": -0.37, "HSE06-D3": -0.5, "ωB97M-V": -0.43}, {"member": "InMe3", "note": "1.0 per nm²; no bond to the surface; its class is unchecked against measurements", "r²SCAN+rVV10": -0.41, "rev-vdW-DF2": -0.38, "RPBE-D3": -0.42, "HSE06-D3": -0.58, "ωB97M-V": -0.48}], "agreement": {"margin": 0.05, "all methods": {"on_each_member's_sign": {"agree": 3, "disagree": 0}, "on_each_pair's_order": {"agree": 0, "disagree": 0, "too_close_to_tell": 3}}, "rev-vdW-DF2 against r²SCAN+rVV10": {"on_each_member's_sign": {"agree": 3, "disagree": 0}, "on_each_pair's_order": {"agree": 0, "disagree": 0, "too_close_to_tell": 3}, "mean_difference": 0.02, "mean_absolute_difference_as_percent_of_the_mean_size": 5.3, "mean_absolute_difference_in_changes_between_members_as_percent_of_their_mean_size": null}, "RPBE-D3 against r²SCAN+rVV10": {"on_each_member's_sign": {"agree": 3, "disagree": 0}, "on_each_pair's_order": {"agree": 0, "disagree": 0, "too_close_to_tell": 3}, "mean_difference": -0.0167, "mean_absolute_difference_as_percent_of_the_mean_size": 4.4, "mean_absolute_difference_in_changes_between_members_as_percent_of_their_mean_size": null}, "HSE06-D3 against r²SCAN+rVV10": {"on_each_member's_sign": {"agree": 3, "disagree": 0}, "on_each_pair's_order": {"agree": 1, "disagree": 0, "too_close_to_tell": 2}, "mean_difference": -0.157, "mean_absolute_difference_as_percent_of_the_mean_size": 41.6, "mean_absolute_difference_in_changes_between_members_as_percent_of_their_mean_size": null}, "ωB97M-V against r²SCAN+rVV10": {"on_each_member's_sign": {"agree": 3, "disagree": 0}, "on_each_pair's_order": {"agree": 0, "disagree": 0, "too_close_to_tell": 3}, "mean_difference": -0.0767, "mean_absolute_difference_as_percent_of_the_mean_size": 20.4, "mean_absolute_difference_in_changes_between_members_as_percent_of_their_mean_size": null}}}]}